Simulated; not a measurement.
{"material": "R-3 CaPtF₆(12-32) on C2/c MgGeO₃(110)", "family": "junctions of semiconductors and insulators", "design": {"substrate": "MgGeO3", "film": "CaPtF6", "fit": 1}, "method": "One abrupt interface between two stoichiometric slabs in vacuum, at 0 K, with the film strained to the substrate. Indices are on the axes of each space group's standard setting. Each crystal was relaxed beforehand in r²SCAN+rVV10 in VASP. The learned potential PET-MAD ranked its faces and endings, and with D3 chose the arrangement, and but for magnetic metals and some other magnets set the film's thinning and inner displacements and each slab's far face, which DFT holds as they are. r²SCAN+rVV10 in our DFT code (PAW, 480 eV, dipole correction) relaxed up to 6 Å on each side of the interface, and the same atoms of each slab alone, for up to three pairs of endings. The values are those of the pair with the highest work of separation less the cost of its two cuts, which is the potential's less what the bare slabs gain in DFT. Band edges are those of the unstrained bulk crystals in HSE06, plus any spin–orbit shift from r²SCAN in VASP, lined up by the atoms' potentials in each slab's middle, and followed to the interface along any field there.", "check_against_measurements": {"summary": "The valence offsets were compared with published measurements on 103 pairs, whatever face was measured, and the conduction offsets on 40, many of them derived from measured gaps. They were 0.91 and 0.93 eV off (root mean square). Half of the valence offsets were within 0.38 eV, but 19 missed by over 1 eV, and the worst by 3.9 eV. Sorted afterwards, those with a face that is said to be made neutral by a partly filled plane, or with a warning of a field, did no better than predicting no change, and those with a gap of over 6 eV were about 1.2 eV off. The work and the dipole are unchecked. About a fifth of the library was added after this comparison: most of its magnets, ordered alloys and semimetals, every crystal of over 24 atoms, and those with Pr, Nd or a noble gas.", "properties": {"valence offset": {"bar": "missed, with a mean error in a change of 0.92 eV, against a bar of 0.35 and 1.76 for predicting no change", "least_change_taken_as_resolved": "0.95 eV"}, "conduction offset": {"bar": "missed, with a mean error in a change of 0.70 eV, against a bar of 0.35 and 1.42 for predicting no change", "least_change_taken_as_resolved": "0.95 eV"}}}, "known_limit": "Our DFT code often warns that a k-mesh, which is shifted off Γ, lacks the crystal's symmetry. For 107 bulk crystals with that warning, the HSE06 gaps were within 0.1 eV of VASP's. Its effect on the slabs is untested.", "warnings": ["Nothing tests how far the two crystals would react in time, or whether this interface could be grown. Other faces, endings or oxygen contents can give very different values."], "caution": "Some of these results are doubtful; see the notes after them.", "substrate": {"formula": "MgGeO3", "space_group": "C2/c", "lattice_lengths_A": [9.559, 8.865, 5.145], "face": "(110)", "cells_in_the_ending": 1, "outer_planes_before_relaxing": "O, MgO at 0.6 Å, GeO at 1.2 Å, MgO at 1.6 Å", "on_the_relaxed_bare_face": "each element's outermost atom lies at a depth of 0.0 Å for O, 0.7 Å for Mg and 1.0 Å for Ge", "hse06_gap_eV": 4.59, "r2scan_rvv10_gap_without_spin_orbit_coupling_eV": 3.4, "spin_orbit_coupling_included": true, "bare_ionisation_energy_eV": 8.17, "bare_electron_affinity_eV": 3.58}, "film": {"formula": "CaPtF6", "space_group": "R-3", "lattice_lengths_A": [5.068, 5.068, 14.946], "face": "(12-32)", "cells_in_the_ending": 1, "outer_planes_before_relaxing": "F₂, F at 0.4 Å, CaPt at 1.3 Å, F₂ at 1.7 Å (the cut goes through a plane of F₂, and leaves it partly filled, with F)", "on_the_relaxed_bare_face": "each element's outermost atom lies at a depth of 0.0 Å for F, 1.6 Å for Pt and 2.1 Å for Ca", "note": "The lattice lengths are the unstrained crystal's, and the bare levels the strained film's.", "hse06_gap_eV": 4.65, "r2scan_rvv10_gap_without_spin_orbit_coupling_eV": 3.16, "spin_orbit_coupling_included": true, "bare_ionisation_energy_eV": 9.51, "bare_electron_affinity_eV": 4.87}, "fit": "1 cell of CaPtF₆(12-32) on 2 of MgGeO₃(110), with [2-201] along [1-12], in 66.5 Å² and 216 atoms; the film is strained by +1.4% and −4.2% in the plane and +1.1% along its normal", "values": {"valence_offset_eV": -2.04, "conduction_offset_eV": -1.98, "work_of_separation_J_per_m2": 0.95, "shortest_distance_across_A": 1.98, "interface_dipole_eV": -0.69, "alignment": "staggered (type II), with the lower conduction edge in CaPtF₆ and the higher valence edge in MgGeO₃"}, "standard_errors": {}, "definitions": {"valence_offset_eV": "The film's valence edge less the substrate's.", "conduction_offset_eV": "The film's conduction edge less the substrate's.", "work_of_separation_J_per_m2": "The energy to part the interface into two relaxed slabs, with the film still strained.", "shortest_distance_across_A": "The shortest distance between an atom of the substrate and one of the film.", "interface_dipole_eV": "How far joining raises the film's levels against the substrate's, from where a common vacuum level puts them."}, "search": ["the learned potential PET-MAD, with D3's dispersion, relaxed 32 placings, and has a work of separation of 1.11 J/m² for this one", "MgGeO₃ ends, before relaxing and in one cell of its face, in O, MgO at 0.6 Å, GeO at 1.2 Å, MgO at 1.6 Å", "CaPtF₆ ends, before relaxing and in one cell of its face, in F₂, F at 0.4 Å, CaPt at 1.3 Å, F₂ at 1.7 Å (the cut goes through a plane of F₂, and leaves it partly filled, with F)"], "other_endings": [], "bonding": "shortest distance across 1.98 Å (F–Mg, the film's atom first); contacts within 1.17 times their covalent radii and 0.7 Å of both atoms' shortest: F–Mg 9.0 per nm² at 1.98–2.25 Å, Ca–O 3.0 per nm² at 2.18–2.30 Å", "structure": {"cell_A": [[4.278, 6.461, 0.0], [-6.012, 6.461, 0.0], [0.0, 0.0, 53.76]], "symbols": "O Mg O Ge O Mg O O Ge O O Ge O O Mg O Ge O Mg O O Mg O Ge O Mg O O Ge O O Ge O O Mg O Ge O Mg O O Mg O Ge O Mg O O Ge O O Ge O O Mg O Ge O Mg O O Mg O Ge O Mg O O Ge O O Ge O O Mg O Ge O Mg O O Mg O Ge O Mg O O Ge O O Ge O O Mg O Ge O Mg O O Mg O Ge O Mg O O Ge O O Ge O O Mg O Ge O Mg O F F F Ca Pt F F F F F F Ca Pt F F F F F F Ca Pt F F F F F F Ca Pt F F F F F F Ca Pt F F F F F F Ca Pt F F F F F F Ca Pt F F F F F F Ca Pt F F F F F F Ca Pt F F F F F F Ca Pt F F F F F F Ca Pt F F F F F F Ca Pt F F F", "substrate_atoms": 120, "positions_from_the_learned_potential_A": [[3.57, 6.32, 6.9], [-2.28, 7.99, 7.56], [-3.03, 9.89, 7.53], [-2.36, 11.44, 7.92], [-4.0, 7.48, 8.26], [1.35, 2.86, 8.69], [0.24, 4.7, 8.51], [-1.26, 8.43, 9.19], [1.08, 6.11, 9.29], [2.77, 5.46, 9.48], [-3.72, 9.28, 10.5], [-2.02, 8.7, 10.7], [-4.78, 6.4, 10.82], [-0.29, 3.66, 11.38], [-2.2, 12.02, 11.44], [-2.13, 7.45, 11.9], [1.4, 3.4, 11.95], [2.15, 4.87, 12.36], [-3.89, 6.66, 12.65], [1.31, 2.1, 13.08], [-0.5, 5.88, 13.41], [-1.31, 7.77, 13.83], [-2.21, 9.57, 14.13], [-0.59, 4.58, 14.57], [-3.07, 6.98, 14.57], [-3.89, 8.86, 14.98], [1.11, 4.31, 15.12], [0.44, 1.5, 15.64], [1.98, 5.74, 15.8], [-2.33, 11.63, 16.04], [-2.87, 8.88, 16.9], [-1.17, 8.31, 17.14], [1.23, 6.09, 17.29], [0.57, 3.29, 17.82], [-0.45, 5.2, 17.95], [-1.27, 7.08, 18.37], [-3.75, 9.48, 18.37], [-3.0, 10.95, 18.81], [2.13, 6.28, 19.1], [-3.84, 8.18, 19.53], [0.37, 5.5, 19.86], [0.42, 0.93, 20.28], [-1.36, 9.2, 20.53], [0.28, 4.19, 21.01], [-2.21, 6.6, 21.02], [-3.01, 8.49, 21.5], [1.97, 3.95, 21.56], [-4.72, 7.67, 22.08], [2.84, 5.37, 22.26], [-0.61, 4.77, 22.45], [-2.04, 8.53, 23.41], [0.56, 1.47, 23.6], [2.08, 5.71, 23.74], [1.4, 2.87, 24.37], [0.39, 4.81, 24.39], [-5.56, 6.59, 24.65], [-2.9, 9.07, 24.97], [-2.19, 10.6, 25.25], [3.08, 5.99, 25.54], [-2.82, 7.8, 26.12], [-1.58, 6.32, 6.9], [-1.41, 1.53, 7.56], [-2.16, 3.43, 7.53], [-1.49, 4.98, 7.92], [1.15, 7.48, 8.26], [0.49, 9.32, 8.69], [-0.63, 11.16, 8.51], [-0.39, 1.97, 9.19], [-4.07, 6.11, 9.29], [-2.38, 5.46, 9.48], [1.43, 9.28, 10.5], [-1.16, 2.24, 10.7], [0.36, 6.4, 10.82], [-1.16, 10.12, 11.38], [-1.33, 5.56, 11.44], [3.02, 7.45, 11.9], [0.53, 9.87, 11.95], [-3.0, 4.87, 12.36], [1.26, 6.66, 12.65], [0.44, 8.56, 13.08], [-1.36, 12.34, 13.41], [-0.45, 1.31, 13.83], [-1.34, 3.11, 14.13], [-1.46, 11.04, 14.57], [2.08, 6.98, 14.57], [1.26, 8.86, 14.98], [0.25, 10.77, 15.12], [-0.42, 7.96, 15.64], [-3.16, 5.74, 15.8], [-1.46, 5.17, 16.04], [-2.01, 2.42, 16.9], [-0.31, 1.85, 17.14], [-3.91, 6.09, 17.29], [-0.3, 9.75, 17.82], [-1.31, 11.66, 17.95], [-0.4, 0.62, 18.37], [1.4, 9.48, 18.37], [-2.13, 4.49, 18.81], [-3.02, 6.28, 19.1], [1.31, 8.18, 19.53], [-4.77, 5.5, 19.86], [-0.45, 7.4, 20.28], [-0.49, 2.74, 20.52], [-0.6, 10.65, 21.0], [2.94, 6.59, 21.02], [2.14, 8.48, 21.48], [-3.17, 3.93, 21.53], [0.41, 7.66, 22.08], [-2.3, 5.35, 22.23], [-1.48, 11.22, 22.44], [-1.14, 2.07, 23.35], [-0.34, 7.92, 23.6], [-3.12, 5.66, 23.69], [0.55, 9.31, 24.35], [-0.52, 11.22, 24.35], [-0.45, 6.6, 24.67], [-2.0, 2.63, 24.85], [-1.32, 4.14, 25.23], [-2.19, 6.01, 25.42], [2.47, 7.87, 26.06], [-3.6, 4.79, 46.86], [-1.01, 3.89, 46.02], [-1.74, 6.55, 45.88], [-0.37, 7.89, 44.72], [-2.53, 4.86, 45.29], [1.06, 6.22, 45.23], [-2.36, 11.71, 44.73], [-1.1, 1.45, 44.59], [0.92, 9.67, 44.7], [-3.96, 5.77, 44.32], [-1.39, 4.85, 43.69], [0.08, 3.22, 43.92], [2.39, 6.32, 43.81], [-4.12, 8.46, 43.45], [-1.73, 7.21, 43.17], [-1.65, 9.78, 42.98], [1.56, 4.74, 43.06], [1.02, 7.42, 42.84], [3.67, 6.48, 42.37], [-4.79, 5.2, 42.24], [-2.74, 8.42, 42.07], [-3.11, 3.79, 41.79], [-0.58, 2.79, 41.77], [-0.81, 5.43, 41.26], [-3.71, 6.97, 41.26], [-3.75, 9.6, 40.92], [-1.31, 8.37, 40.77], [0.51, 7.07, 40.52], [-1.63, 3.84, 40.52], [2.2, 5.71, 40.2], [-1.33, 11.13, 40.1], [0.19, 0.84, 39.71], [1.79, 8.76, 39.69], [-2.7, 4.93, 39.31], [-0.21, 3.89, 39.21], [1.48, 2.52, 38.89], [3.62, 5.76, 38.88], [-2.84, 7.62, 38.56], [-0.36, 6.58, 38.46], [-0.57, 9.21, 38.08], [2.77, 4.21, 38.06], [2.56, 6.84, 37.67], [-5.25, 5.8, 37.57], [-3.56, 4.43, 37.25], [-1.42, 7.67, 37.25], [-1.87, 3.08, 36.93], [0.61, 2.03, 36.83], [0.4, 4.66, 36.44], [-2.27, 6.12, 36.42], [-2.48, 8.75, 36.03], [0.0, 7.71, 35.94], [1.69, 6.34, 35.61], [-0.45, 3.12, 35.61], [-2.63, 11.45, 35.29], [-0.15, 10.4, 35.19], [-4.64, 6.57, 34.81], [-1.3, 1.57, 34.79], [-1.51, 4.21, 34.4], [0.98, 3.16, 34.3], [-3.35, 8.25, 33.98], [-1.21, 11.49, 33.98], [-1.66, 6.9, 33.65], [0.83, 5.85, 33.55], [0.61, 8.48, 33.17], [-2.06, 9.95, 33.15], [3.74, 6.12, 32.76], [-4.06, 5.07, 32.66], [-2.32, 3.64, 32.41], [-0.23, 6.93, 32.34], [-0.66, 2.11, 32.34], [-4.03, 7.72, 31.8], [1.42, 3.79, 31.71], [-1.1, 5.32, 31.74], [-1.27, 7.99, 31.05], [1.28, 6.92, 31.08], [2.89, 5.29, 30.89], [0.59, 2.25, 30.88], [-1.28, 10.94, 29.79], [-3.24, 3.65, 28.66], [-3.85, 6.36, 28.71], [-0.33, 0.75, 29.97], [-0.98, 3.19, 30.13], [-4.05, 8.92, 29.47], [-2.15, 7.77, 28.65], [-0.46, 11.22, 28.06], [-0.74, 5.81, 29.5], [1.98, 5.2, 28.83], [0.55, 7.41, 28.11], [-1.34, 9.57, 27.57], [-1.92, 12.39, 27.45], [-3.87, 4.95, 26.29], [-1.64, 2.0, 28.21], [0.29, 5.48, 27.94], [-0.04, 3.57, 27.77], [-1.48, 5.89, 27.25], [1.35, 5.16, 26.26]], "relaxed_positions_A": [[3.57, 6.32, 6.9], [-2.28, 7.99, 7.56], [-3.03, 9.89, 7.53], [-2.36, 11.44, 7.92], [-4.0, 7.48, 8.26], [1.35, 2.86, 8.69], [0.24, 4.7, 8.51], [-1.26, 8.43, 9.19], [1.08, 6.11, 9.29], [2.77, 5.46, 9.48], [-3.72, 9.28, 10.5], [-2.02, 8.7, 10.7], [-4.78, 6.4, 10.82], [-0.29, 3.66, 11.38], [-2.2, 12.02, 11.44], [-2.13, 7.45, 11.9], [1.4, 3.4, 11.95], [2.15, 4.87, 12.36], [-3.89, 6.66, 12.65], [1.31, 2.1, 13.08], [-0.5, 5.88, 13.41], [-1.31, 7.77, 13.83], [-2.21, 9.57, 14.13], [-0.59, 4.58, 14.57], [-3.07, 6.98, 14.57], [-3.89, 8.86, 14.98], [1.11, 4.31, 15.12], [0.44, 1.5, 15.64], [1.98, 5.74, 15.8], [-2.33, 11.63, 16.04], [-2.87, 8.88, 16.9], [-1.17, 8.31, 17.14], [1.23, 6.09, 17.29], [0.57, 3.29, 17.82], [-0.45, 5.2, 17.95], [-1.27, 7.08, 18.37], [-3.75, 9.48, 18.37], [-3.0, 10.95, 18.81], [2.13, 6.28, 19.1], [-3.84, 8.18, 19.53], [0.37, 5.5, 19.86], [0.42, 0.93, 20.28], [-1.36, 9.19, 20.56], [0.27, 4.19, 21.0], [-2.21, 6.6, 21.04], [-3.02, 8.49, 21.46], [1.96, 3.94, 21.6], [-4.71, 7.64, 22.09], [2.84, 5.36, 22.26], [-0.62, 4.76, 22.46], [-2.03, 8.52, 23.43], [0.57, 1.46, 23.61], [2.09, 5.69, 23.76], [1.4, 2.86, 24.4], [0.38, 4.81, 24.36], [-5.53, 6.6, 24.69], [-2.9, 9.08, 24.95], [-2.17, 10.59, 25.3], [3.08, 6.0, 25.51], [-2.81, 7.82, 26.13], [-1.58, 6.32, 6.9], [-1.41, 1.53, 7.56], [-2.16, 3.43, 7.53], [-1.49, 4.98, 7.92], [1.15, 7.48, 8.26], [0.49, 9.32, 8.69], [-0.63, 11.16, 8.51], [-0.39, 1.97, 9.19], [-4.07, 6.11, 9.29], [-2.38, 5.46, 9.48], [1.43, 9.28, 10.5], [-1.16, 2.24, 10.7], [0.36, 6.4, 10.82], [-1.16, 10.12, 11.38], [-1.33, 5.56, 11.44], [3.02, 7.45, 11.9], [0.53, 9.87, 11.95], [-3.0, 4.87, 12.36], [1.26, 6.66, 12.65], [0.44, 8.56, 13.08], [-1.36, 12.34, 13.41], [-0.45, 1.31, 13.83], [-1.34, 3.11, 14.13], [-1.46, 11.04, 14.57], [2.08, 6.98, 14.57], [1.26, 8.86, 14.98], [0.25, 10.77, 15.12], [-0.42, 7.96, 15.64], [-3.16, 5.74, 15.8], [-1.46, 5.17, 16.04], [-2.01, 2.42, 16.9], [-0.31, 1.85, 17.14], [-3.91, 6.09, 17.29], [-0.3, 9.75, 17.82], [-1.31, 11.66, 17.95], [-0.4, 0.62, 18.37], [1.4, 9.48, 18.37], [-2.13, 4.49, 18.81], [-3.02, 6.28, 19.1], [1.31, 8.18, 19.53], [-4.77, 5.5, 19.86], [-0.45, 7.4, 20.28], [-0.48, 2.73, 20.55], [-0.6, 10.65, 20.99], [2.94, 6.59, 21.04], [2.13, 8.48, 21.44], [-3.19, 3.92, 21.56], [0.42, 7.64, 22.1], [-2.31, 5.34, 22.23], [-1.49, 11.21, 22.46], [-1.14, 2.06, 23.36], [-0.33, 7.92, 23.61], [-3.11, 5.64, 23.71], [0.55, 9.31, 24.39], [-0.52, 11.23, 24.32], [-0.43, 6.61, 24.71], [-2.0, 2.63, 24.84], [-1.3, 4.12, 25.29], [-2.18, 6.0, 25.39], [2.47, 7.87, 26.06], [-3.57, 4.78, 46.89], [-0.98, 3.88, 46.05], [-1.71, 6.54, 45.91], [-0.34, 7.88, 44.76], [-2.5, 4.85, 45.32], [1.09, 6.21, 45.27], [-2.33, 11.7, 44.76], [-1.07, 1.44, 44.62], [0.95, 9.66, 44.73], [-3.93, 5.76, 44.35], [-1.37, 4.84, 43.72], [0.1, 3.21, 43.95], [2.42, 6.31, 43.84], [-4.09, 8.45, 43.48], [-1.7, 7.2, 43.21], [-1.62, 9.77, 43.01], [1.59, 4.73, 43.09], [1.05, 7.41, 42.87], [3.7, 6.47, 42.4], [-4.76, 5.19, 42.28], [-2.71, 8.41, 42.11], [-3.08, 3.78, 41.82], [-0.55, 2.78, 41.8], [-0.78, 5.42, 41.29], [-3.68, 6.96, 41.29], [-3.72, 9.59, 40.95], [-1.28, 8.36, 40.8], [0.53, 7.06, 40.55], [-1.61, 3.83, 40.55], [2.23, 5.7, 40.23], [-1.3, 11.12, 40.13], [0.22, 0.83, 39.75], [1.82, 8.75, 39.73], [-2.67, 4.92, 39.34], [-0.18, 3.88, 39.24], [1.51, 2.51, 38.92], [3.65, 5.75, 38.92], [-2.81, 7.61, 38.59], [-0.33, 6.57, 38.49], [-0.54, 9.2, 38.11], [2.79, 4.2, 38.09], [2.58, 6.83, 37.7], [-5.22, 5.79, 37.61], [-3.53, 4.42, 37.28], [-1.39, 7.66, 37.28], [-1.84, 3.06, 36.96], [0.64, 2.02, 36.86], [0.43, 4.65, 36.47], [-2.25, 6.11, 36.45], [-2.45, 8.74, 36.07], [0.03, 7.7, 35.97], [1.72, 6.33, 35.64], [-0.42, 3.11, 35.64], [-2.6, 11.44, 35.32], [-0.12, 10.39, 35.22], [-4.61, 6.56, 34.84], [-1.27, 1.56, 34.82], [-1.48, 4.19, 34.43], [1.0, 3.15, 34.33], [-3.32, 8.24, 34.01], [-1.18, 11.48, 34.01], [-1.63, 6.89, 33.68], [0.86, 5.84, 33.58], [0.64, 8.47, 33.2], [-2.03, 9.93, 33.18], [3.77, 6.11, 32.79], [-4.04, 5.06, 32.7], [-2.3, 3.62, 32.36], [-0.2, 6.93, 32.38], [-0.64, 2.12, 32.38], [-4.02, 7.75, 31.85], [1.45, 3.82, 31.73], [-1.06, 5.32, 31.77], [-1.23, 8.03, 31.16], [1.3, 6.94, 31.13], [2.92, 5.31, 30.87], [0.61, 2.27, 30.92], [-1.26, 10.97, 29.85], [-3.19, 3.71, 28.72], [-3.87, 6.4, 28.79], [-0.31, 0.78, 30.03], [-0.96, 3.2, 30.18], [-4.06, 8.95, 29.52], [-2.22, 7.8, 28.36], [-0.42, 11.26, 28.11], [-0.76, 5.88, 29.5], [1.98, 5.26, 28.86], [0.55, 7.44, 28.1], [-1.24, 9.6, 27.59], [-1.89, 12.39, 27.51], [-3.85, 4.99, 26.35], [-1.65, 2.07, 28.14], [0.29, 5.51, 27.96], [-0.0, 3.6, 27.85], [-1.47, 5.87, 27.24], [1.35, 5.17, 26.32]], "largest_force_eV_per_A": 0.069}, "notes_on_the_results": {"warnings": ["CaPtF₆'s bare levels, and so the dipole, are those of its partly filled plane, and may be far from a real surface's. So may the line-up, where the crystals hardly bond.", "The joined cell has rearranged, moving an atom of F in CaPtF₆ by 2.2 Å, and another search could end elsewhere.", "The crystals have begun to react or mix, and the values include that. These atoms have lost at least half of their shortest bonds to their own crystal, and are bonded to the other: 1 F of CaPtF₆ (from Ca to Mg).", "In the joined cell, through much of the slab of CaPtF₆, some distances between neighbours have changed by about 0.3 Å beyond any strain, so it may no longer have the structure that is named."]}, "run_times": ["structure search with the learned potential PET-MAD and D3 (216 atoms): 809 s on 16 vCPUs (AMD EPYC).", "r²SCAN+rVV10 potentials and edges of a bulk crystal in our DFT code, 2 runs (8 to 20 atoms): 7 to 10 s each on 16 vCPUs (AMD EPYC, Intel Xeon).", "HSE06 band edges of a bulk crystal in our DFT code, 2 runs (8 to 20 atoms): 7 to 10 s each on 16 vCPUs (AMD EPYC).", "r²SCAN+rVV10 relaxation of a slab in our DFT code, 3 runs (96 to 216 atoms): 88 to 898 s each on 16 vCPUs (Intel Xeon).", "r²SCAN+rVV10 single point of a slab in our DFT code (216 atoms): 341 s on 60 vCPUs (Intel Xeon).", "r²SCAN+rVV10 single point of a slab in our DFT code, 2 runs (96 to 120 atoms): 104 to 187 s each on 16 vCPUs (Intel Xeon)."]}